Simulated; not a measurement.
{"material": "HfO2 with Si on 12.5% of the cation sites, as a (111) film at 0% biaxial strain", "wanted": "its permittivity, stiffness and piezoelectric constants", "method": "Plane-wave PAW r²SCAN+rVV10 relaxations, in a cell of 96 sites, from starts that the learned potential PET-MAD proposed.", "no_result": "No stress-free polar phase was found for this composition, so there was no plane from which to strain a film.", "run_times": ["one phase's search with PET-MAD, and its r²SCAN+rVV10 relaxations, 6 runs (96 atoms): 308 to 1,415 s each on 4 vCPUs (AMD EPYC)."]}